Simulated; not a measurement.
{"formula": "AgB2S4O16", "space_group": "P-1", "property": "phonon spectrum", "method": {"name": "harmonic phonons by finite displacements in r²SCAN", "program": "The DFT code for the forces and phonopy 4.13 for the dynamical matrices, with our own scripts for the force constants, their interpolation and the sums", "known_error": "In our tests of r²SCAN on magnetic insulators, mostly with a U, the highest optical frequency at Γ, without any longitudinal shift, was typically 1% from the measured one and at worst 35% (17 crystals), and the entropy, which lacks the spins' part, up to 22% too low (4). Those tests had phonopy's usual interpolation, and not this one, which hasn't been tested against measurement. It's least sure for the softest sound waves, which it can make too stiff or too soft, and so for the displacements, above all in layers, chains or molecules."}, "notes": ["The force constants are from frozen waves at 8 distinct wavevectors, on a superlattice that is at least 11 Å across. 3 further waves were calculated apart, and the interpolation doesn't use them.", "The LO–TO splitting is from Born charges and ε∞ found by perturbation theory with PBEsol+U, on the crystal as relaxed in PBEsol+U, with a U of 5 eV on Ag, so the longitudinal modes and the highest frequency are less sure than the rest.", "The optical frequencies at Γ are without the shift of the longitudinal modes.", "The sums over the modes are given whether or not the crystal survives to each temperature, and leave out anharmonicity, thermal expansion and the spins' part.", "An instability between the calculated wavevectors could be missed, as could a weak one to a uniform strain.", "The Debye temperature is that of a Debye spectrum with the same mean frequency, and can lie far from the usual one, which rests on the sound waves.", "Wavevectors q are in the reciprocal axes of the conventional cell.", "The remaining notes are on the crystal's structure and ground state.", "r²SCAN can choose the wrong magnetic order, or give one to a crystal that really has none."], "caution": "Some of these results are doubtful; see the notes after them.", "structure": {"cell": {"a": 5.533, "b": 7.157, "c": 8.347, "alpha": 74.27, "beta": 69.74, "gamma": 85.89}, "sites": [["Ag", "1a", 0, 0, 0], ["B", "2i", 0.1031, 0.2705, 0.4766], ["S", "2i", 0.0865, 0.4361, 0.7351], ["S", "2i", 0.2686, 0.9943, 0.2981], ["O", "2i", 0.0804, 0.0784, 0.2137], ["O", "2i", 0.0769, 0.7063, 0.1082], ["O", "2i", 0.1152, 0.4334, 0.3237], ["O", "2i", 0.1668, 0.7965, 0.429], ["O", "2i", 0.2174, 0.3328, 0.5888], ["O", "2i", 0.2772, 0.5375, 0.7574], ["O", "2i", 0.2793, 0.1198, 0.4172], ["O", "2i", 0.478, 0.0326, 0.8117]], "relaxed_in": "r²SCAN", "starting_structure": "a guess, made by putting other elements into another crystal's structure, and relaxing or resizing it with learned potentials"}, "values": {"has_imaginary_modes": null, "highest_frequency_cm-1": 1404, "optical_frequencies_at_gamma_cm-1": [52, 70, 87, 91, 95, 111, 117, 129, 137, 138, 152, 172, 198, 212, 238, 244, 264, 293, 296, 306, 321, 337, 365, 396, 398, 414, 421, 448, 456, 498, 513, 525, 533, 538, 548, 579, 590, 601, 601, 612, 618, 627, 696, 723, 848, 851, 882, 887, 904, 910, 953, 960, 964, 984, 993, 1020, 1072, 1117, 1119, 1139, 1153, 1190, 1341, 1356, 1373, 1375], "highest_longitudinal_frequency_at_gamma_cm-1": 1403, "frequencies_at_zone_boundary_cm-1": {"q = (1/2, 0, 0)": [20, 41, 52, 69, 72, 77, 90, 98, 117, 119, 137, 137, 142, 153, 173, 196, 215, 235, 244, 263, 288, 293, 306, 325, 337, 363, 396, 401, 415, 421, 447, 455, 498, 514, 525, 532, 537, 549, 579, 593, 597, 603, 612, 619, 625, 695, 722, 848, 851, 886, 887, 908, 909, 953, 959, 966, 986, 998, 1028, 1073, 1110, 1114, 1144, 1175, 1179, 1356, 1375, 1386, 1396], "q = (0, 1/2, 1/2)": [24, 52, 61, 76, 76, 84, 94, 106, 110, 116, 122, 125, 139, 144, 175, 184, 197, 240, 244, 257, 273, 287, 312, 327, 357, 366, 394, 402, 416, 421, 453, 472, 506, 507, 521, 525, 553, 562, 579, 584, 589, 589, 605, 653, 664, 672, 708, 860, 874, 889, 893, 907, 916, 958, 960, 973, 980, 996, 1078, 1096, 1115, 1120, 1130, 1169, 1192, 1348, 1352, 1376, 1383], "q = (0, 1/2, 0)": [31, 43, 45, 72, 77, 84, 91, 107, 109, 114, 130, 145, 151, 154, 161, 190, 193, 233, 245, 248, 267, 309, 315, 323, 356, 371, 382, 395, 415, 423, 458, 465, 503, 510, 522, 533, 552, 561, 576, 581, 590, 592, 610, 649, 664, 675, 707, 864, 875, 889, 889, 910, 914, 949, 959, 973, 986, 1020, 1080, 1100, 1101, 1130, 1140, 1170, 1183, 1342, 1357, 1374, 1389], "q = (1/2, 1/2, 0)": [38, 47, 66, 70, 76, 80, 93, 105, 113, 127, 130, 148, 154, 156, 164, 188, 194, 234, 244, 248, 264, 310, 317, 317, 354, 370, 385, 395, 416, 423, 456, 465, 503, 511, 520, 535, 548, 562, 573, 577, 585, 590, 609, 654, 662, 663, 701, 862, 877, 889, 891, 912, 913, 941, 959, 969, 984, 1021, 1024, 1095, 1109, 1124, 1138, 1160, 1163, 1357, 1370, 1383, 1396], "q = (0, 0, 1/2)": [39, 41, 60, 66, 72, 73, 90, 91, 110, 115, 116, 138, 142, 155, 165, 204, 214, 236, 252, 267, 290, 297, 306, 317, 335, 379, 385, 395, 415, 419, 453, 461, 498, 513, 526, 536, 540, 552, 580, 590, 600, 602, 614, 623, 629, 697, 725, 849, 857, 882, 888, 904, 910, 953, 960, 986, 993, 995, 1070, 1119, 1124, 1126, 1153, 1185, 1193, 1349, 1353, 1374, 1375], "q = (1/2, 1/2, 1/2)": [50, 58, 59, 72, 76, 85, 93, 107, 110, 119, 133, 134, 141, 145, 174, 187, 200, 240, 243, 260, 273, 286, 313, 325, 354, 365, 395, 404, 417, 419, 451, 472, 505, 507, 520, 525, 555, 557, 577, 579, 586, 588, 606, 656, 663, 664, 701, 858, 875, 888, 896, 910, 915, 954, 968, 970, 974, 993, 1028, 1096, 1102, 1128, 1136, 1148, 1182, 1361, 1366, 1378, 1399], "q = (1/2, 0, 1/2)": [54, 56, 58, 65, 67, 82, 93, 98, 105, 115, 127, 138, 144, 154, 168, 202, 212, 241, 255, 264, 285, 295, 303, 317, 336, 381, 386, 396, 416, 417, 454, 459, 497, 516, 527, 532, 536, 553, 576, 589, 599, 600, 613, 621, 628, 693, 721, 850, 855, 885, 887, 909, 909, 952, 962, 982, 999, 1005, 1041, 1068, 1116, 1126, 1144, 1146, 1185, 1366, 1376, 1381, 1387]}, "dispersion_cm-1": {"(ζ, 0, 0)": {"ζ = 0": [0, 0, 0, 52, 70, 87, 94, 95, 111, 127, 130, 137, 138, 152, 173, 198, 212, 238, 244, 264, 293, 296, 307, 321, 337, 365, 396, 398, 414, 421, 448, 456, 498, 513, 525, 533, 538, 548, 579, 592, 601, 602, 612, 618, 627, 696, 726, 848, 851, 883, 887, 906, 910, 956, 960, 964, 984, 993, 1035, 1072, 1117, 1119, 1153, 1164, 1190, 1356, 1365, 1375, 1401], "ζ = 1/4*": [13, 27, 47, 57, 74, 80, 86, 101, 114, 123, 134, 137, 140, 154, 173, 197, 213, 237, 244, 264, 290, 295, 306, 323, 337, 363, 396, 399, 414, 421, 448, 455, 498, 513, 525, 533, 538, 549, 579, 592, 599, 602, 612, 620, 626, 694, 724, 848, 851, 885, 887, 907, 910, 955, 961, 965, 984, 996, 1032, 1072, 1113, 1118, 1148, 1168, 1187, 1355, 1370, 1380, 1399], "ζ = 1/2": [20, 41, 52, 69, 72, 77, 90, 98, 117, 119, 137, 137, 142, 153, 173, 196, 215, 235, 244, 263, 288, 293, 306, 325, 337, 363, 396, 401, 415, 421, 447, 455, 498, 514, 525, 532, 537, 549, 579, 593, 597, 603, 612, 619, 625, 695, 722, 848, 851, 886, 887, 908, 909, 953, 959, 966, 986, 998, 1028, 1073, 1110, 1114, 1144, 1175, 1179, 1356, 1375, 1386, 1396]}, "(0, ζ, 0)": {"ζ = 0": [0, 0, 0, 52, 70, 88, 91, 95, 111, 117, 134, 137, 138, 152, 176, 198, 212, 238, 244, 264, 293, 296, 307, 321, 337, 365, 396, 399, 414, 421, 448, 456, 499, 513, 530, 533, 547, 548, 588, 599, 601, 607, 612, 618, 627, 696, 723, 848, 855, 887, 893, 910, 929, 953, 960, 984, 993, 1020, 1072, 1084, 1119, 1134, 1144, 1153, 1190, 1341, 1356, 1375, 1386], "ζ = 1/4*": [20, 30, 54, 62, 77, 78, 88, 105, 107, 118, 129, 141, 142, 158, 163, 177, 224, 229, 245, 256, 277, 305, 311, 326, 348, 361, 394, 396, 415, 421, 453, 462, 494, 517, 526, 534, 546, 559, 582, 589, 592, 597, 613, 632, 646, 691, 714, 857, 864, 886, 888, 912, 930, 942, 964, 977, 989, 1020, 1077, 1088, 1112, 1133, 1142, 1162, 1187, 1341, 1356, 1375, 1387], "ζ = 1/2": [31, 43, 45, 72, 77, 84, 91, 107, 109, 114, 130, 145, 151, 154, 161, 190, 193, 233, 245, 248, 267, 309, 315, 323, 356, 371, 382, 395, 415, 423, 458, 465, 503, 510, 522, 533, 552, 561, 576, 581, 590, 592, 610, 649, 664, 675, 707, 864, 875, 889, 889, 910, 914, 949, 959, 973, 986, 1020, 1080, 1100, 1101, 1130, 1140, 1170, 1183, 1342, 1357, 1374, 1389]}, "(0, 0, ζ)": {"ζ = 0": [0, 0, 0, 52, 70, 88, 92, 95, 111, 117, 131, 138, 141, 152, 180, 198, 214, 238, 247, 264, 293, 297, 308, 321, 337, 365, 396, 398, 414, 423, 448, 456, 500, 513, 528, 533, 542, 548, 581, 590, 601, 604, 612, 623, 627, 696, 725, 848, 856, 882, 887, 905, 910, 953, 960, 984, 993, 998, 1072, 1115, 1119, 1129, 1152, 1184, 1190, 1344, 1356, 1373, 1375], "ζ = 1/4*": [22, 34, 43, 57, 69, 82, 84, 101, 109, 117, 124, 132, 141, 161, 170, 202, 214, 238, 247, 265, 292, 297, 307, 323, 330, 372, 393, 396, 415, 421, 451, 459, 499, 513, 528, 534, 541, 550, 580, 590, 600, 603, 613, 623, 628, 696, 725, 849, 856, 882, 888, 904, 910, 953, 960, 984, 993, 998, 1071, 1117, 1121, 1128, 1153, 1184, 1192, 1346, 1355, 1373, 1375], "ζ = 1/2": [39, 41, 60, 66, 72, 73, 90, 91, 110, 115, 116, 138, 142, 155, 165, 204, 214, 236, 252, 267, 290, 297, 306, 317, 335, 379, 385, 395, 415, 419, 453, 461, 498, 513, 526, 536, 540, 552, 580, 590, 600, 602, 614, 623, 629, 697, 725, 849, 857, 882, 888, 904, 910, 953, 960, 986, 993, 995, 1070, 1119, 1124, 1126, 1153, 1185, 1193, 1349, 1353, 1374, 1375]}}, "density_of_states": {"bin_width_cm-1": 100, "percent_of_modes": [11, 13, 8, 9, 7, 13, 6, 1, 6, 9, 3, 7, 0, 6, 0]}, "mean_frequency_cm-1": 572, "mean_frequency_by_element_cm-1": {"Ag": 136, "B": 814, "S": 678, "O": 543}, "debye_temperature_of_the_mean_frequency_K": 1097, "widest_gap_cm-1": 139, "branch_groups": [{"branches": 28, "range_cm-1": [0, 404], "kinetic_energy_percent": {"O": 74, "S": 14, "Ag": 11}}, {"branches": 2, "range_cm-1": [414, 424], "kinetic_energy_percent": {"O": 92}}, {"branches": 2, "range_cm-1": [447, 472], "kinetic_energy_percent": {"O": 89}}, {"branches": 15, "range_cm-1": [494, 728], "kinetic_energy_percent": {"O": 73, "S": 20}}, {"branches": 4, "range_cm-1": [848, 896], "kinetic_energy_percent": {"O": 53, "B": 40}}, {"branches": 14, "range_cm-1": [903, 1202], "kinetic_energy_percent": {"O": 60, "S": 20, "B": 20}}, {"branches": 4, "range_cm-1": [1341, 1404], "kinetic_energy_percent": {"O": 57, "S": 42}}], "zero_point_energy_meV_per_atom": 106.4, "vibrational_free_energy_meV_per_atom": {"50 K": 106, "100 K": 104, "200 K": 96, "298 K": 83, "600 K": 13, "1000 K": -128}, "vibrational_entropy_J_per_K_mol_atoms": {"50 K": 1.9, "100 K": 4.9, "200 K": 10.7, "298 K": 15.7, "600 K": 28.1, "1000 K": 39.3}, "isochoric_heat_capacity_J_per_K_mol_atoms": {"50 K": 3.0, "100 K": 6.1, "200 K": 10.9, "298 K": 14.5, "600 K": 20.5, "1000 K": 23.1}, "isochoric_specific_heat_at_298_K_J_per_g_K": 0.65, "mean_on_site_force_constant_N_per_m": {"Ag": 174, "B": 468, "S": 1235, "O": 410}, "rms_displacement_along_one_axis_at_298_K_Å": null, "rms_displacement_along_one_axis_at_0_K_Å": null, "rms_displacement_by_axis_at_298_K_Å": null}, "ground_state": {"method": "r²SCAN", "program": "dft", "energy_above_hull_meV_per_atom": 0, "magnetic_order": "ferromagnetic", "kind_of_order_is_decided_in_this_method": false}, "notes_on_the_results": {"notes": ["For the interpolation, each force constant, apart from the dipoles' part, which is summed by Ewald's method, is shared among its pair's periodic images, with weights that fall as the seventh power of their distance, and the shares are then adjusted to meet Born and Huang's conditions of rotational invariance and zero stress. That leaves the modes at the superlattice's own wavevectors as they were calculated.", "Calculated apart, the lowest mode is 31 cm⁻¹ at q = (−1/8, 1/8, 1/4), where the interpolation gives 30, and 20 cm⁻¹ at q = (1/4, 0, 1/8), where the interpolation gives 18, and 22 cm⁻¹ at q = (1/8, 1/4, 1/4), where the interpolation gives 22.", "The zone's boundary is listed only where a wave doubles the cell. The softest mode there has 49% of its kinetic energy on O, 25% on S and 22% on Ag.", "A mode at Γ or on the zone's boundary is too soft, beside the calculation's noise, to be sure of its frequency or that it's real, so the displacements are unsettled and may be far off, and the sums at 50 to 200 K are less sure than the rest.", "The forces are those of its calculated ferromagnetic order at 0 K.", "The dispersion's lines are in the reciprocal axes of the conventional cell, and run from Γ up to the wave that doubles the primitive cell. A point with * is interpolated, which is least sure for the lowest branches, and can make a real mode imaginary, or an imaginary one real. At ζ = 0 the longitudinal modes have their shift for that direction.", "The remaining notes are on the crystal's structure and ground state.", "The magnetic order is undecided, since the lowest states are too close to rank with confidence.", "The gap depends on the order: in r²SCAN and on the same k-points, another state, with opposed spins and no net moment, has a gap that is 0.06 eV wider.", "Without a U, the gap in r²SCAN of a compound with moments on an open d shell can be several times too narrow."]}, "run_times": {"this_property": ["r²SCAN single point, 354 runs (spin-polarised): from 44 s (23 atoms, 288 k-points) to 10 min (184 atoms, 24 k-points) on 16 vCPUs, summing to 15 h.", "r²SCAN single point, 79 runs (184 atoms, spin-polarised): from 2.7 min (24 k-points) to 6.7 min (30 k-points) on 32 vCPUs (AMD EPYC), summing to 6.3 h.", "PBEsol+U single point, 4 runs (23 atoms, spin-polarised): from 14 s (24 k-points, light settings) to 19 s (36 k-points) on 4 vCPUs (AMD EPYC), summing to 64 s.", "PBEsol+U single point (23 atoms, 192 k-points, spin-polarised): 23 s on 16 vCPUs (AMD EPYC).", "PBEsol+U search for the lowest filling of the orbitals, 2 runs (23 atoms, 12 k-points, spin-polarised, light settings): 8 to 15 s each on 4 vCPUs (AMD EPYC).", "PBEsol+U relaxation, 3 runs (23 atoms, spin-polarised): from 29 s (140 k-points, 2 steps) to 41 s (60 k-points, 9 steps) on 16 vCPUs (AMD EPYC), summing to 1.8 min.", "PBEsol+U single point with band energies, 2 runs (23 atoms, 140 k-points, spin-polarised): 26 s (bands at 38 k-points) and 37 s (bands at 248 k-points) on 16 vCPUs (AMD EPYC).", "PBEsol+U DFPT permittivity and Born charges with their ground state (23 atoms, 84 k-points, further k-points of its own for the field's response, spin-polarised): 1.9 min on 16 vCPUs (AMD EPYC).", "phonopy, phonon spectrum and thermal properties from given force constants (23 atoms): 36 s on 4 vCPUs (Intel Xeon).", "phonopy, phonon spectrum and thermal properties from given force constants (23 atoms): 2.1 min on 1 vCPU (Intel Xeon).", "phonopy, phonon density of states from given force constants (23 atoms): 44 s on 1 vCPU (Intel Xeon).", "phonopy, phonon dispersion from given force constants (23 atoms): 1 s on 1 vCPU (Intel Xeon).", "Together these used 444 vCPU-hours."]}}